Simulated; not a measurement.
{"material": "F-43m AlSb(110) on I-42d AgInSe₂(101)", "family": "junctions of semiconductors and insulators", "design": {"substrate": "AgInSe2", "film": "AlSb", "fit": 1}, "method": "One abrupt interface between two stoichiometric slabs in vacuum, at 0 K, with the film strained to the substrate. Indices are on the axes of each space group's standard setting. Each crystal was relaxed beforehand in r²SCAN+rVV10 in VASP. The learned potential PET-MAD ranked its faces and endings, and with D3 chose the arrangement, and but for magnetic metals and some other magnets set the film's thinning and inner displacements and each slab's far face, which DFT holds as they are. r²SCAN+rVV10 in our DFT code (PAW, 480 eV, dipole correction) relaxed up to 6 Å on each side of the interface, and the same atoms of each slab alone, for up to three pairs of endings. The values are those of the pair with the highest work of separation less the cost of its two cuts, which is the potential's less what the bare slabs gain in DFT. Band edges are those of the unstrained bulk crystals in HSE06, plus any spin–orbit shift from r²SCAN in VASP, lined up by the atoms' potentials in each slab's middle, and followed to the interface along any field there.", "check_against_measurements": {"summary": "The valence offsets were compared with published measurements on 103 pairs, whatever face was measured, and the conduction offsets on 40, many of them derived from measured gaps. They were 0.91 and 0.93 eV off (root mean square). Half of the valence offsets were within 0.38 eV, but 19 missed by over 1 eV, and the worst by 3.9 eV. Sorted afterwards, those with a face that is said to be made neutral by a partly filled plane, or with a warning of a field, did no better than predicting no change, and those with a gap of over 6 eV were about 1.2 eV off. The work and the dipole are unchecked. About a fifth of the library was added after this comparison: most of its magnets, ordered alloys and semimetals, every crystal of over 24 atoms, and those with Pr, Nd or a noble gas.", "properties": {"valence offset": {"bar": "missed, with a mean error in a change of 0.92 eV, against a bar of 0.35 and 1.76 for predicting no change", "least_change_taken_as_resolved": "0.95 eV"}, "conduction offset": {"bar": "missed, with a mean error in a change of 0.70 eV, against a bar of 0.35 and 1.42 for predicting no change", "least_change_taken_as_resolved": "0.95 eV"}}}, "known_limit": "Our DFT code often warns that a k-mesh, which is shifted off Γ, lacks the crystal's symmetry. For 107 bulk crystals with that warning, the HSE06 gaps were within 0.1 eV of VASP's. Its effect on the slabs is untested.", "warnings": ["Nothing tests how far the two crystals would react in time, or whether this interface could be grown. Other faces, endings or oxygen contents can give very different values."], "substrate": {"formula": "AgInSe2", "space_group": "I-42d", "lattice_lengths_A": [6.128, 6.128, 11.779], "face": "(101)", "cells_in_the_ending": 1, "outer_planes_before_relaxing": "Se, In at 0.7 Å, Se at 1.3 Å, In at 2.0 Å", "on_the_relaxed_bare_face": "each element's outermost atom lies at a depth of 0.0 Å for Se, 1.3 Å for In and 3.2 Å for Ag", "hse06_gap_eV": 0.88, "r2scan_rvv10_gap_without_spin_orbit_coupling_eV": 0.36, "spin_orbit_coupling_included": true, "bare_ionisation_energy_eV": 5.95, "bare_electron_affinity_eV": 5.06}, "film": {"formula": "AlSb", "space_group": "F-43m", "lattice_lengths_A": [6.165, 6.165, 6.165], "face": "(110)", "cells_in_the_ending": 1, "outer_planes_before_relaxing": "AlSb, AlSb at 2.2 Å", "on_the_relaxed_bare_face": "each element's outermost atom lies at a depth of 0.0 Å for Sb and 0.8 Å for Al", "note": "The lattice lengths are the unstrained crystal's, and the bare levels the strained film's.", "hse06_gap_eV": 1.55, "r2scan_rvv10_gap_without_spin_orbit_coupling_eV": 1.45, "spin_orbit_coupling_included": true, "bare_ionisation_energy_eV": 5.1, "bare_electron_affinity_eV": 3.54}, "fit": "3 cells of AlSb(110) on 2 of AgInSe₂(101), with [001] along [010], in 81.4 Å² and 146 atoms; the film is strained by +1.5% and −0.6% in the plane and +0.0% along its normal", "values": {"valence_offset_eV": 0.44, "conduction_offset_eV": 1.11, "work_of_separation_J_per_m2": 0.72, "shortest_distance_across_A": 2.45, "interface_dipole_eV": -0.41, "alignment": "staggered (type II), with the lower conduction edge in AgInSe₂ and the higher valence edge in AlSb"}, "standard_errors": {}, "definitions": {"valence_offset_eV": "The film's valence edge less the substrate's.", "conduction_offset_eV": "The film's conduction edge less the substrate's.", "work_of_separation_J_per_m2": "The energy to part the interface into two relaxed slabs, with the film still strained.", "shortest_distance_across_A": "The shortest distance between an atom of the substrate and one of the film.", "interface_dipole_eV": "How far joining raises the film's levels against the substrate's, from where a common vacuum level puts them."}, "search": ["the learned potential PET-MAD, with D3's dispersion, relaxed 32 placings of 2 pairs of endings, and has a work of separation of 0.70 J/m² for this one", "AgInSe₂ ends, before relaxing and in one cell of its face, in Se, In at 0.7 Å, Se at 1.3 Å, In at 2.0 Å", "AlSb ends, before relaxing and in one cell of its face, in AlSb, AlSb at 2.2 Å"], "other_endings": ["in the same DFT with AgInSe₂ ending in Ag, Se at 0.7 Å, Ag at 1.4 Å, Se at 2.1 Å, which ranks 0.10 J/m² behind: valence offset +0.41 eV, conduction offset +1.08 eV, dipole −0.34 eV and work of separation 0.62 J/m², with a bare ionisation energy of 5.85 eV for AgInSe₂ and Al–Se nearest across (its joined cell's furthest atom, of Ag, moved 1.10 Å; less sure, for a rearranged bare slab)"], "bonding": "shortest distance across 2.45 Å (Al–Se, the film's atom first); contacts within 1.17 times their covalent radii and 0.7 Å of both atoms' shortest: Al–Se 2.5 per nm² at 2.45–2.52 Å, Sb–Se 1.2 per nm² at 2.58 Å, Al–In 1.2 per nm² at 2.67 Å, Sb–In 1.2 per nm² at 2.80 Å", "structure": {"cell_A": [[6.128, 0.0, 0.0], [0.0, 13.278, 0.0], [0.0, 0.0, 64.0]], "symbols": "Ag Se Ag Se In Se In Se Ag Se Ag Se In Se In Se Ag Se Ag Se In Se In Se Ag Se Ag Se In Se In Se Ag Se Ag Se In Se In Se Ag Se Ag Se In Se In Se Ag Se Ag Se In Se In Se Ag Se Ag Se In Se In Se Ag Se Ag Se In Se In Se Ag Se Ag Se In Se In Se Al Sb Al Sb Al Sb Al Sb Al Sb Al Sb Al Sb Al Sb Al Sb Al Sb Al Sb Al Sb Al Sb Al Sb Al Sb Al Sb Al Sb Al Sb Al Sb Al Sb Al Sb Al Sb Al Sb Al Sb Al Sb Al Sb Al Sb Al Sb Al Sb Al Sb Al Sb Al Sb Al Sb", "substrate_atoms": 80, "positions_from_the_learned_potential_A": [[2.94, 6.38, 7.85], [4.16, 1.22, 7.14], [5.81, 2.54, 8.57], [4.76, 5.06, 8.91], [3.16, 0.57, 9.41], [1.63, 2.54, 10.24], [3.08, 4.62, 10.88], [1.53, 6.59, 11.52], [6.13, 1.96, 12.23], [4.56, 3.98, 12.91], [6.13, 5.99, 13.59], [1.53, 1.38, 14.3], [3.06, 3.38, 14.95], [1.56, 5.39, 15.63], [6.13, 0.77, 16.31], [4.6, 2.76, 16.96], [6.13, 4.79, 17.66], [1.5, 0.17, 18.34], [3.06, 2.18, 19.02], [1.53, 4.21, 19.73], [3.06, 6.21, 20.38], [4.63, 1.58, 21.06], [6.13, 3.59, 21.74], [4.6, 5.59, 22.39], [3.06, 0.98, 23.1], [1.5, 3.0, 23.78], [3.06, 5.01, 24.46], [4.6, 0.4, 25.17], [6.13, 2.4, 25.82], [4.63, 4.41, 26.5], [6.13, 6.42, 27.18], [1.53, 1.78, 27.83], [3.05, 3.81, 28.51], [1.6, 5.89, 29.15], [0.37, 1.21, 30.14], [4.65, 3.1, 30.52], [6.11, 5.18, 31.02], [1.68, 0.66, 32.42], [3.37, 2.79, 32.76], [1.83, 4.93, 32.94], [6.01, 13.02, 7.85], [1.1, 7.86, 7.14], [2.75, 9.18, 8.57], [1.69, 11.7, 8.91], [0.1, 7.21, 9.41], [4.7, 9.18, 10.24], [0.02, 11.26, 10.88], [4.59, 13.22, 11.52], [3.06, 8.6, 12.23], [1.5, 10.62, 12.91], [3.06, 12.63, 13.59], [4.6, 8.02, 14.3], [6.13, 10.02, 14.95], [4.63, 12.03, 15.63], [3.06, 7.4, 16.31], [1.53, 9.4, 16.96], [3.06, 11.43, 17.66], [4.56, 6.81, 18.34], [6.13, 8.82, 19.02], [4.6, 10.85, 19.73], [6.13, 12.85, 20.38], [1.56, 8.22, 21.06], [3.06, 10.23, 21.74], [1.53, 12.23, 22.39], [6.13, 7.62, 23.1], [4.56, 9.63, 23.78], [6.13, 11.65, 24.46], [1.53, 7.04, 25.17], [3.06, 9.04, 25.82], [1.56, 11.05, 26.5], [3.06, 13.06, 27.18], [4.6, 8.42, 27.83], [5.76, 10.69, 28.27], [4.55, 12.75, 29.33], [3.03, 8.02, 29.97], [1.43, 10.1, 30.22], [2.99, 11.9, 31.21], [4.73, 7.2, 31.81], [0.55, 8.99, 32.39], [4.12, 10.4, 32.98], [0.04, 4.7, 56.07], [4.93, 6.91, 56.86], [3.6, 6.91, 54.54], [2.08, 4.7, 54.41], [0.49, 4.69, 52.25], [5.1, 6.91, 52.29], [3.57, 6.9, 50.09], [2.06, 4.68, 50.09], [0.51, 4.68, 47.91], [5.12, 6.89, 47.91], [3.57, 6.9, 45.73], [2.06, 4.68, 45.73], [0.51, 4.68, 43.55], [5.12, 6.89, 43.55], [3.57, 6.9, 41.37], [2.06, 4.68, 41.37], [0.5, 4.66, 39.22], [5.16, 6.89, 39.23], [3.57, 6.82, 37.11], [2.05, 4.64, 37.06], [0.47, 4.78, 34.93], [5.03, 6.89, 34.94], [0.04, 9.13, 56.07], [4.93, 11.34, 56.86], [3.6, 11.34, 54.54], [2.08, 9.12, 54.41], [0.49, 9.12, 52.25], [5.1, 11.33, 52.29], [3.57, 11.32, 50.09], [2.06, 9.11, 50.09], [0.51, 9.11, 47.91], [5.12, 11.32, 47.91], [3.57, 11.32, 45.73], [2.06, 9.11, 45.73], [0.51, 9.11, 43.55], [5.12, 11.32, 43.55], [3.57, 11.32, 41.37], [2.06, 9.11, 41.37], [0.52, 9.13, 39.19], [5.13, 11.34, 39.2], [3.57, 11.37, 37.05], [2.19, 9.1, 37.09], [0.57, 8.95, 35.04], [5.35, 11.33, 35.04], [0.04, 0.27, 56.07], [4.93, 2.49, 56.86], [3.6, 2.49, 54.54], [2.08, 0.27, 54.41], [0.49, 0.27, 52.25], [5.1, 2.48, 52.29], [3.57, 2.47, 50.09], [2.06, 0.26, 50.09], [0.51, 0.26, 47.91], [5.12, 2.47, 47.91], [3.57, 2.47, 45.73], [2.06, 0.26, 45.73], [0.51, 0.26, 43.55], [5.12, 2.47, 43.55], [3.57, 2.47, 41.37], [2.06, 0.26, 41.37], [0.53, 0.26, 39.17], [5.12, 2.44, 39.2], [3.57, 2.45, 37.06], [2.02, 0.27, 36.9], [0.55, 0.35, 34.64], [5.14, 2.51, 34.91]], "relaxed_positions_A": [[2.94, 6.38, 7.85], [4.16, 1.22, 7.14], [5.81, 2.54, 8.57], [4.76, 5.06, 8.91], [3.16, 0.57, 9.41], [1.63, 2.54, 10.24], [3.08, 4.62, 10.88], [1.53, 6.59, 11.52], [6.13, 1.96, 12.23], [4.56, 3.98, 12.91], [6.13, 5.99, 13.59], [1.53, 1.38, 14.3], [3.06, 3.38, 14.95], [1.56, 5.39, 15.63], [6.13, 0.77, 16.31], [4.6, 2.76, 16.96], [6.13, 4.79, 17.66], [1.5, 0.17, 18.34], [3.06, 2.18, 19.02], [1.53, 4.21, 19.73], [3.06, 6.21, 20.38], [4.63, 1.58, 21.06], [6.13, 3.59, 21.74], [4.6, 5.59, 22.39], [3.06, 0.98, 23.1], [1.5, 3.0, 23.78], [3.06, 5.01, 24.46], [4.6, 0.4, 25.17], [6.13, 2.4, 25.82], [4.63, 4.41, 26.5], [6.13, 6.42, 27.18], [1.53, 1.78, 27.83], [3.16, 3.72, 28.56], [1.64, 5.78, 29.09], [0.39, 1.21, 30.16], [4.68, 3.09, 30.62], [6.14, 5.2, 31.03], [1.71, 0.67, 32.47], [3.35, 2.83, 32.84], [1.81, 4.97, 33.0], [6.01, 13.02, 7.85], [1.1, 7.86, 7.14], [2.75, 9.18, 8.57], [1.69, 11.7, 8.91], [0.1, 7.21, 9.41], [4.7, 9.18, 10.24], [0.02, 11.26, 10.88], [4.59, 13.22, 11.52], [3.06, 8.6, 12.23], [1.5, 10.62, 12.91], [3.06, 12.63, 13.59], [4.6, 8.02, 14.3], [6.13, 10.02, 14.95], [4.63, 12.03, 15.63], [3.06, 7.4, 16.31], [1.53, 9.4, 16.96], [3.06, 11.43, 17.66], [4.56, 6.81, 18.34], [6.13, 8.82, 19.02], [4.6, 10.85, 19.73], [6.13, 12.85, 20.38], [1.56, 8.22, 21.06], [3.06, 10.23, 21.74], [1.53, 12.23, 22.39], [6.13, 7.62, 23.1], [4.56, 9.63, 23.78], [6.13, 11.65, 24.46], [1.53, 7.04, 25.17], [3.06, 9.04, 25.82], [1.56, 11.05, 26.5], [3.06, 13.06, 27.18], [4.6, 8.42, 27.83], [5.77, 10.68, 28.31], [4.55, 12.76, 29.33], [2.81, 8.03, 29.86], [1.41, 10.18, 30.29], [3.06, 11.9, 31.26], [4.82, 7.31, 31.39], [0.49, 8.96, 32.42], [4.07, 10.37, 33.08], [0.07, 4.66, 56.16], [4.96, 6.88, 56.94], [3.63, 6.88, 54.62], [2.11, 4.66, 54.49], [0.52, 4.66, 52.33], [5.12, 6.87, 52.37], [3.6, 6.86, 50.17], [2.08, 4.65, 50.17], [0.54, 4.65, 47.99], [5.15, 6.86, 47.99], [3.6, 6.86, 45.81], [2.08, 4.65, 45.81], [0.54, 4.65, 43.63], [5.15, 6.86, 43.63], [3.6, 6.86, 41.45], [2.08, 4.65, 41.45], [0.53, 4.62, 39.3], [5.2, 6.86, 39.36], [3.69, 6.79, 37.2], [2.06, 4.64, 37.13], [0.42, 4.85, 35.01], [4.84, 6.84, 34.88], [0.07, 9.09, 56.16], [4.96, 11.3, 56.94], [3.63, 11.3, 54.62], [2.11, 9.09, 54.49], [0.52, 9.08, 52.33], [5.12, 11.3, 52.37], [3.6, 11.29, 50.17], [2.08, 9.07, 50.17], [0.54, 9.07, 47.99], [5.15, 11.29, 47.99], [3.6, 11.29, 45.81], [2.08, 9.07, 45.81], [0.54, 9.07, 43.63], [5.15, 11.29, 43.63], [3.6, 11.29, 41.45], [2.08, 9.07, 41.45], [0.57, 9.09, 39.25], [5.14, 11.3, 39.26], [3.58, 11.32, 37.09], [2.19, 9.02, 37.12], [0.5, 8.81, 35.08], [5.39, 11.28, 35.09], [0.07, 0.24, 56.16], [4.96, 2.45, 56.94], [3.63, 2.45, 54.62], [2.11, 0.24, 54.49], [0.52, 0.23, 52.33], [5.12, 2.44, 52.37], [3.6, 2.43, 50.17], [2.08, 0.22, 50.17], [0.54, 0.22, 47.99], [5.15, 2.43, 47.99], [3.6, 2.43, 45.81], [2.08, 0.22, 45.81], [0.54, 0.22, 43.63], [5.15, 2.43, 43.63], [3.6, 2.43, 41.45], [2.08, 0.22, 41.45], [0.54, 0.22, 39.24], [5.13, 2.42, 39.28], [3.57, 2.44, 37.12], [2.04, 0.24, 36.97], [0.57, 0.33, 34.69], [5.15, 2.51, 34.96]], "largest_force_eV_per_A": 0.051}, "run_times": ["structure search with the learned potential PET-MAD and D3 (146 atoms): 314 s on 16 vCPUs (AMD EPYC).", "r²SCAN+rVV10 potentials and edges of a bulk crystal in our DFT code, 2 runs (2 to 8 atoms): 7 to 8 s each on 16 vCPUs (AMD EPYC).", "HSE06 band edges of a bulk crystal in our DFT code, 2 runs (2 to 8 atoms): 14 to 15 s each on 16 vCPUs (AMD EPYC).", "r²SCAN+rVV10 relaxation of a slab in our DFT code, 5 runs (66 to 146 atoms): 72 to 1,963 s each on 16 vCPUs (AMD EPYC, Intel Xeon).", "r²SCAN+rVV10 single point of a slab in our DFT code, 5 runs (66 to 146 atoms): 40 to 429 s each on 16 vCPUs (AMD EPYC, Intel Xeon)."]}